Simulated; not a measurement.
{"series": "Ag at the grain boundaries of Ir (fcc)", "what_changes": "the boundary", "about": "These values are gathered from the members' own records, and the series may have further members that aren't given here. A pair of members is compared in the methods that have both. The methods disagree on it if two put it in opposite orders, each by more than any stated margin, and it's otherwise too close to tell if one is within that margin. Signs are counted likewise. A percentage is null where the mean size is within the margin. Agreement between methods doesn't show that they're right.", "quantities": [{"quantity": "segregation energy, in eV: the guest's lowest form at the boundary less its lowest in the bulk, so negative where it's bound", "methods_and_checks": ["r²SCAN relaxations, from a learned potential's search, with the other methods as single points on those structures, scaled to their own lattices. They're at 0 K, with one guest in a small periodic cell. In our tests on 14 cases in metals, twice the area moved the lowest segregation energy by 0.04 eV on average (6% of the mean size, and at most 0.20 eV), and the change in the work of separation by 0.05 eV on average (5% of the mean size, and at most 0.39 eV). Harder searches on other potentials found a form over 0.05 eV lower, in the bulk or at the boundary, in none of 40 random cases, and on the faces in 1 of 40. This sort missed its lab check, of segregation energies in metals. Differences between guests' enthalpies in one metal were off by 0.43 eV, or 139% of their measured size. The median of three of our higher-energy boundaries stood for a polycrystal. Ours is the lowest site's energy at 0 K, while a measurement is made hot, and averages over many sites."], "members": [{"member": "Σ11 (113)[1-10] symmetric tilt boundary", "r²SCAN": -0.44, "PBEsol": -0.43, "RPBE": -0.43}, {"member": "Σ3 (112)[1-10] symmetric tilt boundary", "r²SCAN": -0.45, "PBEsol": -0.44, "RPBE": -0.44}, {"member": "Σ5 (001) twist boundary", "r²SCAN": -0.88, "PBEsol": -0.85, "RPBE": -0.85}, {"member": "Σ7 (321)[-111] symmetric tilt boundary", "r²SCAN": -0.41, "PBEsol": -0.4, "RPBE": -0.4}, {"member": "Σ5 (210)[001] symmetric tilt boundary", "r²SCAN": -1.04, "PBEsol": -0.98, "RPBE": -1.02}, {"member": "Σ5 (310)[001] symmetric tilt boundary", "r²SCAN": -1.04, "PBEsol": -0.98, "RPBE": -1.01}], "agreement": {"margin": 0.05, "all methods": {"on_each_member's_sign": {"agree": 6, "disagree": 0}, "on_each_pair's_order": {"agree": 11, "disagree": 0, "too_close_to_tell": 4}}, "PBEsol against r²SCAN": {"on_each_member's_sign": {"agree": 6, "disagree": 0}, "on_each_pair's_order": {"agree": 11, "disagree": 0, "too_close_to_tell": 4}, "mean_difference": 0.03, "mean_absolute_difference_as_percent_of_the_mean_size": 4.2, "mean_absolute_difference_in_changes_between_members_as_percent_of_their_mean_size": 7.8}, "RPBE against r²SCAN": {"on_each_member's_sign": {"agree": 6, "disagree": 0}, "on_each_pair's_order": {"agree": 11, "disagree": 0, "too_close_to_tell": 4}, "mean_difference": 0.0183, "mean_absolute_difference_as_percent_of_the_mean_size": 2.6, "mean_absolute_difference_in_changes_between_members_as_percent_of_their_mean_size": 3.2}}}, {"quantity": "change in the ideal work of separation, in eV for each guest, when the boundary is parted into two free faces, with the guest in its lowest form on or just under either face", "methods_and_checks": ["r²SCAN relaxations, from a learned potential's search, with the other methods as single points on those structures, scaled to their own lattices. They're at 0 K, with one guest in a small periodic cell. In our tests on 14 cases in metals, twice the area moved the lowest segregation energy by 0.04 eV on average (6% of the mean size, and at most 0.20 eV), and the change in the work of separation by 0.05 eV on average (5% of the mean size, and at most 0.39 eV). Harder searches on other potentials found a form over 0.05 eV lower, in the bulk or at the boundary, in none of 40 random cases, and on the faces in 1 of 40. This sort passed its lab check, of the sign of a guest's effect on cohesion in metals. Most of those measurements are loose, and the size of the change is unchecked."], "members": [{"member": "Σ11 (113)[1-10] symmetric tilt boundary", "r²SCAN": -1.63, "PBEsol": -1.6, "RPBE": -1.69}, {"member": "Σ3 (112)[1-10] symmetric tilt boundary", "r²SCAN": -1.61, "PBEsol": -1.57, "RPBE": -1.65}, {"member": "Σ5 (001) twist boundary", "r²SCAN": -1.08, "PBEsol": -1.01, "RPBE": -1.2}, {"member": "Σ7 (321)[-111] symmetric tilt boundary", "r²SCAN": -1.9, "PBEsol": -1.92, "RPBE": -1.9}, {"member": "Σ5 (210)[001] symmetric tilt boundary", "note": "So its faces are metastable, and the value of a guest that disturbs them is unsure by up to about 0.5 eV.", "r²SCAN": -1.39, "PBEsol": -1.43, "RPBE": -1.37}, {"member": "Σ5 (310)[001] symmetric tilt boundary", "r²SCAN": -1.25, "PBEsol": -1.3, "RPBE": -1.27}], "agreement": {"margin": 0.05, "all methods": {"on_each_member's_sign": {"agree": 6, "disagree": 0}, "on_each_pair's_order": {"agree": 14, "disagree": 0, "too_close_to_tell": 1}}, "PBEsol against r²SCAN": {"on_each_member's_sign": {"agree": 6, "disagree": 0}, "on_each_pair's_order": {"agree": 14, "disagree": 0, "too_close_to_tell": 1}, "mean_difference": 0.005, "mean_absolute_difference_as_percent_of_the_mean_size": 2.8, "mean_absolute_difference_in_changes_between_members_as_percent_of_their_mean_size": 16.3}, "RPBE against r²SCAN": {"on_each_member's_sign": {"agree": 6, "disagree": 0}, "on_each_pair's_order": {"agree": 14, "disagree": 0, "too_close_to_tell": 1}, "mean_difference": -0.0367, "mean_absolute_difference_as_percent_of_the_mean_size": 2.9, "mean_absolute_difference_in_changes_between_members_as_percent_of_their_mean_size": 16.5}}}]}